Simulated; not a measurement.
{"property": "nucleation of a metal on a surface: a small cluster, flat against heaped", "metal": "Ti", "atoms": 2, "substrate": "bare rutile TiO₂(110)", "series": ["Ti clusters on bare rutile TiO₂(110), by the number of atoms", "Clusters of 2 atoms on bare rutile TiO₂(110), by the metal", "Clusters of 2 Ti atoms, by the substrate"], "slab": "The slab was cut from the bulk crystal, with 3 trilayers, of which the lowest is held. Its back has split water, which stands in for the crystal below. Its cell has 126 atoms. Binding on this face swings with the number of layers. The slab's highest filled level lies in its lower half, about 0.3 eV inside the upper half's gap.", "method": "Plane-wave PAW DFT, with a dipole correction, a 2×2 k-mesh and 0.03 eV of Gaussian smearing, from which the energies are extrapolated to none. r²SCAN+rVV10 (cutoff 570 eV) chose the structures. PBEsol (510 eV) and rev-vdW-DF2 (510 eV) relaxed those again wherever they give a value, with no wider search. All are on r²SCAN+rVV10's lattice. HSE06+D3(BJ) (510 eV) gives single points on r²SCAN+rVV10's structures. In the DFT code each final energy had a search for lower electronic states with collinear spins, which doesn't try every magnetic order. There is no spin–orbit, zero-point or thermal term, and no vibrations were calculated. The free atom is in each method's lowest state, which needn't be the real atom's.", "search": "The learned potentials PET-MAD-S v1.6.0 and PET-OMat-S v1.0.0 (with D3) and a third one relaxed 350 random, grown and altered starts, and any that split or came within 4.3 Å of its periodic image was dropped. r²SCAN+rVV10 at 450 eV on a 1×1 k-mesh shifted off Γ began to relax 13 of their low structures, and went on with 5, of which 2 had the full settings. A potential also chose some of the relaxations' steps, but every structure here ends on DFT's own forces (at most 0.06 eV/Å, or 0.08 in the other relaxed methods).", "definitions": "A cluster is heaped if an atom sits on top of others, or stands over 1.2 Å above one and clearly further from the slab, so an upright one counts. Any other is called flat, and can be tilted, puckered or even three-dimensional. Either may be a saddle. One under which a bond of the slab has parted counts apart, as reacted. Reactions, alloying and defects weren't searched for. But for their difference, the energies are of the lower of flat and heaped, and a positive binding is a gain.", "known_errors": "This method missed our own marks against measurements. In r²SCAN+rVV10, dimers' binding on metals had a median error of 47% (0.09 eV; always guessing the measured median gives 34%), too strong in 6 of 14, with the right sign in 10 of 11 changes over 0.1 eV. Lone atoms' binding, nearly all on metals, had a median error of 26% (0.53 eV; always guessing the measured median gives 15%), too strong in 21 of 26, with the right sign in 48 of 62 changes over 0.1 eV. Whether the flat cluster of six is the lower gave the observed wetting in 50 of 59 pairs, and wrongly said 'wets' in 9 and 'does not wet' in 0, while guessing that metals alone are wetted gets 50. No nitride, silica or passivated face was among these. A search of twice the effort from another seed, on 25 random pairs of this sort, ended over 0.1 eV lower for 8 of 129 structures and as much higher for 1 (by at most 1.2 eV, or 11% of that one's binding against free atoms). It found 6 forms that the first hadn't, and missed 3. With a denser mesh (and a metal one layer thicker) or a wider sheet, the binding per atom of 12 clusters of four against free atoms moved by at most 0.09 eV (2%). Heaped less flat moved by at most 0.11 eV (10% of its mean size), but for one case whose new search missed the lowest heap, by 2.0 eV.", "doubts": ["Some of these results are doubtful; see the notes after them."], "energies_eV": {"binding per atom, against lone adatoms": {"r²SCAN+rVV10": -0.22, "HSE06+D3(BJ)": -0.09}, "binding of the last atom, against a lone adatom": {"r²SCAN+rVV10": -0.44, "HSE06+D3(BJ)": -0.18}, "energy per atom over the bulk metal": {"r²SCAN+rVV10": -0.15}, "binding per atom, against free atoms": {"r²SCAN+rVV10": 5.02, "HSE06+D3(BJ)": 4.61}}, "agreement_on_the_sign": {"binding per atom, against lone adatoms": "all 2 methods agree"}, "changes_of_form": ["In PBEsol the flat cluster fell apart.", "In rev-vdW-DF2 the flat cluster fell apart."], "forms_not_found": {"heaped": "Of the heaped structures that r²SCAN+rVV10 followed, 1 fell apart."}, "reacted_over_the_lowest_intact_in_r²SCAN+rVV10_eV": -1.63, "structures_in_r²SCAN+rVV10": {"surface_cell_ang": [[10.97, 0.0], [3.31, 10.46]], "flat": {"shape": "a line", "raised_atoms": 0, "distances_between_neighbours_ang": [3.54], "each_atom's_nearest_in_the_slab_ang": ["O 1.89, O 1.91, O 1.95", "O 1.89, O 1.91, O 1.95"], "heights_over_the_clean_slab's_highest_atom_but_H_ang": [0.54, 0.54], "largest_move_of_a_slab_atom_but_H_ang": 0.49, "bader_charge_e": 2.78, "atoms'_Hirshfeld_moments_muB": [1.0, 1.0], "moment_of_the_cell_muB": 5.5, "work_function_eV": 3.73, "binding_within_the_cluster_lifted_off_and_frozen_eV": 0.82, "binding_of_that_frozen_cluster_to_the_slab_eV": 9.23, "distance_to_its_periodic_image_ang": 9.3, "atoms_from_its_middle_ang": ["Ti -1.05 1.43 0.00", "Ti 1.05 -1.43 0.00"], "nearest_slab_atoms_ang": ["O -2.87 1.59 -0.48", "O 0.65 -3.21 -0.48", "O -0.65 3.23 -0.49", "O 2.88 -1.59 -0.49", "O -0.76 1.07 -1.90", "O 0.79 -1.04 -1.90", "Ti -1.99 2.73 -2.06", "Ti 2.00 -2.72 -2.06", "Ti -1.23 -0.90 -1.84", "Ti 1.28 0.93 -1.88"]}, "reacted": {"shape": "a line", "distances_between_neighbours_ang": [3.09], "each_atom's_nearest_in_the_slab_ang": ["O 1.86, O 1.91, O 1.96, O 2.00", "O 1.84, O 1.85, O 1.97, O 2.08"], "heights_over_the_clean_slab's_highest_atom_but_H_ang": [0.25, 0.78], "slab_bonds_parted": {"O–Ti": 4}, "largest_move_of_a_slab_atom_but_H_ang": 3.07, "bader_charge_e": 3.8, "atoms'_Hirshfeld_moments_muB": [0.3, 0.7], "moment_of_the_cell_muB": 5.5, "work_function_eV": 3.86, "distance_to_its_periodic_image_ang": 8.6, "atoms_from_its_middle_ang": ["Ti -0.43 1.46 -0.27", "Ti 0.43 -1.46 0.27"], "nearest_slab_atoms_ang": ["O -0.14 0.12 1.00", "O 2.16 -1.76 -0.30", "O -1.89 0.83 -1.30", "O -1.40 3.15 -0.49", "O -0.18 -1.20 -1.59", "O 0.90 2.41 -1.42", "O -0.02 -3.37 -0.43", "Ti 0.99 0.30 -2.17", "Ti 1.19 -2.95 -1.95", "Ti -2.62 2.64 -1.93", "Ti -0.16 4.25 -1.57", "O 2.65 0.67 -1.47"]}}, "states_in_HSE06+D3(BJ)": {"flat": {"moment_of_the_cell_muB": 5.5, "work_function_eV": 3.43}, "clean slab": {"band_edges_from_the_vacuum_on_a_2x2_mesh_through_Gamma_eV": [-8.27, -4.88]}}, "lone_adatom": {"binding_against_the_free_atom_eV": {"r²SCAN+rVV10": 5.24, "PBEsol": 6.17, "rev-vdW-DF2": 5.77, "HSE06+D3(BJ)": 4.7}, "in_r²SCAN+rVV10": {"each_atom's_nearest_in_the_slab_ang": ["O 1.78, O 1.78, O 1.84"], "heights_over_the_clean_slab's_highest_atom_but_H_ang": [0.7], "largest_move_of_a_slab_atom_but_H_ang": 0.55, "bader_charge_e": 1.77, "atoms'_Hirshfeld_moments_muB": [0.8], "moment_of_the_cell_muB": 2.9, "work_function_eV": 4.08}}, "free_atom's_unpaired_electrons": {"r²SCAN+rVV10": 4.0, "PBEsol": 4.0, "rev-vdW-DF2": 3.5, "HSE06+D3(BJ)": 2.0}, "bulk_metal_cohesive_energy_eV": {"r²SCAN+rVV10": 4.88, "PBEsol": 5.82, "rev-vdW-DF2": 5.38}, "clean_slab_in_r²SCAN+rVV10": {"band_edges_from_the_vacuum_on_a_2x2_mesh_through_Gamma_eV": [-7.53, -5.3]}, "notes_on_the_results": {"doubts": ["The lone adatom is only metastable. A separate search found one that stretches or opens a bond of the surface, and is more strongly bound by 0.87 eV in r²SCAN+rVV10 (14% of its binding).", "With 2 Ti a reacted structure lies lower in r²SCAN+rVV10, so the intact ones that the energies use are only metastable.", "The program questioned the state or energy of the lone adatom in HSE06+D3(BJ) (excitonic_instability) and the flat cluster in HSE06+D3(BJ) (excitonic_instability)."]}, "run_times": ["relaxations with a learned potential, and not DFT, 5 runs (127 to 128 atoms): 1 to 27 s each on one shared H100.", "search for a cluster's structures on the learned potential PET-MAD-S v1.6.0, 2 runs (127 to 128 atoms): 530 to 1,098 s each on 8 vCPUs (AMD EPYC).", "search for a cluster's structures on the learned potential PET-OMat-S v1.0.0, 2 runs (127 to 128 atoms): 389 to 567 s each on 8 vCPUs (AMD EPYC, Intel Xeon).", "r²SCAN+rVV10 points of a first look at a cluster, in the DFT code, 14 runs (127 to 128 atoms): 185 to 1,207 s each on 8 vCPUs (AMD EPYC, AMD EPYC 9755, Intel Xeon).", "r²SCAN+rVV10 points of a first look at a cluster (first steps chosen on PET-MAD-S v1.6.0, corrected to them), in the DFT code, 4 runs (127 to 128 atoms): 255 to 402 s each on 8 vCPUs (AMD EPYC, AMD EPYC 9755, Intel Xeon).", "r²SCAN+rVV10 points of a first look at a cluster (first steps chosen on PET-OMat-S v1.0.0, corrected to them), in the DFT code, 3 runs (127 to 128 atoms): 272 to 550 s each on 8 vCPUs (AMD EPYC, Intel Xeon).", "r²SCAN+rVV10 points that relax a cluster, in the DFT code, 4 runs (127 to 128 atoms): 663 to 3,153 s each on 8 vCPUs (AMD EPYC, Intel Xeon).", "r²SCAN+rVV10 points that relax a cluster (first steps chosen on PET-OMat-S v1.0.0, corrected to them), in the DFT code, 2 runs (128 atoms): 363 to 886 s each on 8 vCPUs (AMD EPYC).", "r²SCAN+rVV10 points that relax a cluster (first steps chosen on PET-MAD-S v1.6.0, corrected to them), in the DFT code, 2 runs (127 to 128 atoms): 499 to 2,376 s each on 8 vCPUs (AMD EPYC, Intel Xeon).", "r²SCAN+rVV10 points that relax a cluster, with the search for lower states, in the DFT code, 2 runs (127 to 128 atoms): 877 to 1,019 s each on 16 vCPUs (AMD EPYC).", "r²SCAN+rVV10 points that relax a cluster, with the search for lower states (first steps chosen on PET-OMat-S v1.0.0, corrected to them), in the DFT code (128 atoms): 976 s on 16 vCPUs (Intel Xeon).", "PBEsol points that relax a cluster, with the search for lower states, in the DFT code, 2 runs (127 to 128 atoms): 365 to 1,058 s each on 16 vCPUs (AMD EPYC).", "rev-vdW-DF2 points that relax a cluster, with the search for lower states, in the DFT code, 2 runs (127 to 128 atoms): 605 to 974 s each on 16 vCPUs (AMD EPYC).", "HSE06+D3(BJ) single point of a cluster on its slab, with the search for lower states, in the DFT code, 2 runs (127 to 128 atoms): 3,882 to 6,999 s each on 32 vCPUs (Intel Xeon).", "r²SCAN+rVV10 single points of a cluster lifted off its slab, with the search for lower states, in the DFT code (2 atoms): 353 s on 8 vCPUs (AMD EPYC).", "r²SCAN+rVV10 relaxation of a clean slab (126 atoms): 274 s on 16 vCPUs (AMD EPYC).", "test of whether clusters break a slab's bonds, on the learned potential PET-MAD-S v1.6.0 (130 atoms): 471 s on 4 vCPUs (AMD EPYC).", "test of whether clusters break a slab's bonds, on the learned potential PET-OMat-S v1.0.0 (130 atoms): 335 s on 4 vCPUs (Intel Xeon).", "drawing of a cluster's random starts, 14 runs (127 to 132 atoms): 3 to 6 s each on 4 vCPUs (AMD EPYC, Intel Xeon).", "PBEsol relaxation of a clean slab, 2 runs (126 atoms): 44 to 120 s each on 16 vCPUs (AMD EPYC).", "rev-vdW-DF2 relaxation of a clean slab, 2 runs (126 atoms): 45 to 141 s each on 16 vCPUs (AMD EPYC).", "r²SCAN+rVV10 single point of a clean slab, with the search for lower states, in the DFT code (126 atoms): 204 s on 16 vCPUs (AMD EPYC).", "r²SCAN+rVV10 states of a free atom in the DFT code (1 atoms): 54 s on 8 vCPUs (AMD EPYC).", "r²SCAN+rVV10 relaxation of a bulk metal in the DFT code (2 atoms): 18 s on 8 vCPUs (AMD EPYC).", "r²SCAN+rVV10 single point of a clean slab, for its band edges, in the DFT code (126 atoms): 11 s on one H200.", "PBEsol single point of a clean slab, with the search for lower states, in the DFT code (126 atoms): 107 s on 16 vCPUs (AMD EPYC).", "PBEsol states of a free atom in the DFT code (1 atoms): 69 s on 8 vCPUs (AMD EPYC).", "PBEsol relaxation of a bulk metal in the DFT code (2 atoms): 9 s on 8 vCPUs (AMD EPYC).", "rev-vdW-DF2 single point of a clean slab, with the search for lower states, in the DFT code (126 atoms): 108 s on 16 vCPUs (AMD EPYC).", "rev-vdW-DF2 states of a free atom in the DFT code (1 atoms): 124 s on 8 vCPUs (AMD EPYC).", "rev-vdW-DF2 relaxation of a bulk metal in the DFT code (2 atoms): 12 s on 8 vCPUs (AMD EPYC).", "HSE06+D3(BJ) single point of a clean slab, with the search for lower states, in the DFT code (126 atoms): 60 s on one H200.", "HSE06+D3(BJ) states of a free atom in the DFT code (1 atoms): 41 s on 8 vCPUs (AMD EPYC).", "HSE06+D3(BJ) single point of a clean slab, for its band edges, in the DFT code (126 atoms): 9 s on one H200."]}